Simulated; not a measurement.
{"material": "amorphous Si₅₁La₄₉ oxide", "family": "silicate, aluminate and oxynitride glasses", "design": {"Al": 0, "Mg": 0, "Sr": 0, "La": 49, "Y": 0, "Sc": 0, "Ta": 0, "Ti": 0, "nitrogen": 0}, "nominal_atomic_percent": {"Si": 18.51, "La": 17.79, "O": 63.7}, "method": "One small cell of this glass, which a learned potential quenched from the melt. r²SCAN in the DFT code relaxed the atoms without spin, in a cell whose volume the potential had set, and HSE06 was run on the result. A gap lies between a cell's highest filled and lowest empty levels at Γ, so tail and defect states count. The formation energy is from the elements' crystals and O₂ and N₂ molecules, with no correction. The quench is many orders of magnitude faster than any real melt's, and the glass has no hydrogen or pores, so a deposited film may be denser or lighter. This composition may crystallise or unmix when it is really melted.", "check_against_measurements": "None of these values has been checked against measurements.", "atoms_in_the_cell": {"La": 14, "O": 49, "Si": 14}, "shows_crystalline_order": false, "formation_energy_ev_per_atom": -3.373, "r2scan_gap_ev": 4.541, "hse06_gap_ev": 5.73, "relaxation": {"converged": true, "steps": 8, "energy_change_ev": -0.112, "largest_force_left_ev_per_angstrom": 0.025}, "structure_from_the_learned_potential": {"cubic_cell_side_angstrom": 10.463, "positions_angstrom": {"La": [[8.019, 9.76, 2.826], [2.882, 1.009, 8.742], [8.128, 5.179, 3.395], [3.677, 3.378, 4.922], [0.186, 3.303, 10.436], [8.153, 4.265, 7.178], [4.261, 7.84, 4.015], [0.233, 7.564, 8.027], [6.168, 7.942, 8.411], [6.821, 2.024, 0.439], [2.501, 1.548, 2.012], [3.78, 4.578, 8.936], [9.624, 0.737, 6.785], [0.512, 7.247, 1.667]], "O": [[2.596, 9.139, 8.236], [6.53, 4.184, 1.652], [8.988, 1.308, 10.152], [8.04, 1.658, 2.383], [5.336, 1.43, 6.038], [2.445, 2.928, 10.039], [8.261, 4.181, 9.675], [10.432, 3.028, 7.569], [1.536, 0.533, 6.639], [4.199, 5.307, 0.901], [6.113, 9.841, 4.277], [1.399, 9.474, 4.394], [5.867, 5.29, 7.634], [9.491, 0.71, 4.281], [9.536, 5.726, 6.017], [3.028, 3.822, 2.718], [1.736, 7.655, 10.123], [9.666, 8.151, 3.631], [3.705, 10.116, 5.176], [3.963, 6.918, 8.735], [6.248, 10.216, 7.948], [6.368, 9.977, 1.066], [4.29, 0.942, 0.487], [6.516, 6.179, 0.001], [4.162, 5.61, 5.45], [6.733, 4.954, 5.273], [1.336, 5.21, 8.174], [1.488, 5.103, 0.947], [4.326, 8.859, 10.224], [9.009, 5.993, 0.996], [0.109, 2.375, 2.257], [4.702, 1.626, 3.579], [8.473, 6.689, 8.84], [5.864, 7.446, 6.102], [9.667, 9.428, 1.003], [2.717, 6.562, 2.708], [7.603, 1.957, 7.248], [9.888, 8.907, 6.194], [8.959, 3.282, 4.298], [3.881, 9.509, 2.29], [0.009, 5.571, 3.488], [5.918, 6.59, 2.625], [9.939, 9.72, 8.788], [1.312, 4.434, 5.581], [2.701, 3.14, 7.237], [2.125, 1.602, 4.351], [1.049, 0.696, 10.423], [1.093, 7.132, 5.332], [5.301, 2.198, 8.593]], "Si": [[8.11, 5.748, 10.136], [5.636, 5.836, 6.098], [10.011, 0.009, 10.25], [5.76, 5.584, 1.374], [6.124, 1.3, 7.5], [1.264, 3.936, 7.172], [0.366, 5.664, 5.038], [4.744, 9.906, 0.985], [0.193, 8.467, 4.861], [5.063, 0.516, 4.672], [2.144, 0.243, 5.192], [2.809, 5.176, 1.866], [9.356, 2.049, 3.322], [3.089, 8.124, 9.372]]}}, "structure_relaxed_by_dft": {"cubic_cell_side_angstrom": 10.463, "positions_angstrom": {"La": [[8.021, 9.73, 2.811], [2.924, 0.99, 8.73], [8.133, 5.184, 3.457], [3.705, 3.389, 4.924], [0.183, 3.271, 10.455], [8.106, 4.248, 7.182], [4.298, 7.863, 4.0], [0.294, 7.63, 8.053], [6.184, 7.946, 8.4], [6.828, 2.025, 0.444], [2.509, 1.542, 2.009], [3.713, 4.624, 8.986], [9.62, 0.735, 6.793], [0.534, 7.248, 1.69]], "O": [[2.475, 9.058, 8.184], [6.574, 4.221, 1.701], [8.99, 1.309, 10.16], [8.028, 1.604, 2.383], [5.319, 1.448, 6.036], [2.455, 2.9, 10.044], [8.253, 4.179, 9.695], [10.437, 3.027, 7.576], [1.54, 0.548, 6.641], [4.246, 5.317, 0.928], [6.103, 9.833, 4.278], [1.385, 9.442, 4.419], [5.812, 5.284, 7.647], [9.489, 0.675, 4.274], [9.444, 5.653, 5.888], [3.054, 3.827, 2.727], [1.765, 7.681, 10.177], [9.662, 8.119, 3.642], [3.702, 10.117, 5.177], [3.993, 6.959, 8.775], [6.201, 10.217, 7.933], [6.365, 9.978, 1.042], [4.326, 1.01, 0.514], [6.547, 6.203, 0.009], [4.149, 5.664, 5.426], [6.658, 4.895, 5.287], [1.346, 5.206, 8.177], [1.565, 5.117, 0.902], [4.276, 9.027, 10.123], [9.048, 6.006, 0.986], [0.077, 2.365, 2.26], [4.694, 1.629, 3.573], [8.485, 6.666, 8.822], [5.918, 7.426, 6.11], [9.716, 9.435, 1.01], [2.759, 6.565, 2.723], [7.596, 1.941, 7.247], [9.87, 8.902, 6.211], [8.92, 3.244, 4.307], [3.867, 9.508, 2.234], [0.058, 5.529, 3.45], [5.952, 6.64, 2.621], [9.91, 9.721, 8.792], [1.303, 4.424, 5.589], [2.72, 3.155, 7.243], [2.111, 1.576, 4.329], [1.051, 0.707, 10.384], [1.04, 7.095, 5.367], [5.294, 2.202, 8.588]], "Si": [[8.136, 5.752, 10.138], [5.607, 5.832, 6.114], [10.014, 0.013, 10.252], [5.805, 5.609, 1.385], [6.115, 1.307, 7.498], [1.27, 3.927, 7.174], [0.345, 5.622, 5.014], [4.747, 9.956, 0.962], [0.171, 8.441, 4.879], [5.061, 0.518, 4.67], [2.137, 0.229, 5.192], [2.842, 5.182, 1.879], [9.338, 2.019, 3.333], [3.077, 8.155, 9.367]]}}, "run_times": ["a learned potential's quench at 7 K/ps in LAMMPS, 4 melts to a run, 4 runs (397 to 402 atoms): 3,229 to 3,455 s each on 4 vCPUs (AMD EPYC).", "a learned potential's quench of 6 small cells in LAMMPS (80 atoms): 234 s on 4 vCPUs (AMD EPYC).", "r²SCAN relaxation, 6 runs (77 to 80 atoms): 38 to 148 s each on 16 vCPUs (AMD EPYC, Intel Xeon).", "r²SCAN single point, 6 runs (77 to 80 atoms): 7 to 13 s each on 16 vCPUs (AMD EPYC, Intel Xeon).", "HSE06 single point, 6 runs (77 to 80 atoms): 14 to 36 s each on 16 vCPUs (Intel Xeon)."]}